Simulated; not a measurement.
{"material": "amorphous Ge₃₁Se₆₉", "family": "chalcogenide glasses", "design": {"Ge": 31, "As": 0, "Sb": 0, "Si": 0, "Ga": 0, "chalcogens": {"Se": 100}}, "nominal_atomic_percent": {"Ge": 31, "Se": 69.0}, "method": "One small cell of this glass, which a learned potential quenched from the melt. r²SCAN-D3 in the DFT code relaxed the atoms without spin, in a cell whose volume the potential had set, and HSE06 was run on the result. A gap lies between a cell's highest filled and lowest empty levels at Γ. The gap without tail states leaves about four orbitals per hundred atoms out of each band. The formation energy is from the elements' crystals, with no correction. The quench is many orders of magnitude faster than any real melt's, and the glass has no hydrogen or pores, so a deposited film may be denser or lighter. This composition may crystallise or unmix when it is really melted. In tests r²SCAN-D3 lowered the potential's resting cells by 20 to 75 meV/atom, so the potential's structures are approximate.", "check_against_measurements": "None of these values has been checked against measurements.", "atoms_in_the_cell": {"Ge": 25, "Se": 56}, "shows_crystalline_order": false, "formation_energy_ev_per_atom": -0.166, "r2scan_gap_ev": 0.694, "r2scan_gap_without_tail_states_ev": 1.508, "hse06_gap_ev": 1.078, "hse06_gap_without_tail_states_ev": 2.066, "relaxation": {"converged": true, "steps": 20, "energy_change_ev": -1.921, "largest_force_left_ev_per_angstrom": 0.025}, "structure_from_the_learned_potential": {"cubic_cell_side_angstrom": 13.873, "positions_angstrom": {"Ge": [[4.962, 6.264, 12.956], [4.297, 3.047, 6.569], [11.61, 6.415, 7.935], [0.39, 0.721, 11.208], [13.414, 11.478, 12.847], [5.621, 2.8, 13.87], [5.611, 11.156, 8.898], [10.616, 4.985, 10.388], [0.12, 8.793, 9.507], [2.702, 10.323, 8.839], [12.652, 0.338, 3.699], [13.313, 8.821, 1.46], [6.976, 9.221, 4.621], [12.545, 7.496, 12.592], [11.461, 13.566, 10.801], [3.236, 3.122, 11.944], [2.201, 13.346, 3.343], [2.929, 5.25, 4.487], [7.036, 4.549, 10.626], [9.106, 11.478, 8.816], [6.342, 8.961, 1.055], [2.453, 8.092, 3.139], [4.802, 11.756, 2.892], [9.669, 1.226, 3.445], [9.728, 9.028, 6.159]], "Se": [[3.32, 2.224, 0.265], [2.891, 5.466, 12.016], [5.133, 10.708, 5.0], [8.155, 8.507, 13.676], [10.953, 13.63, 2.122], [4.28, 8.399, 13.818], [4.629, 9.098, 8.2], [12.411, 5.196, 11.969], [1.065, 4.215, 5.591], [11.043, 12.326, 12.727], [4.444, 0.211, 3.374], [3.16, 7.389, 5.429], [7.573, 8.185, 6.704], [9.038, 3.641, 11.496], [4.917, 3.946, 4.482], [11.232, 7.992, 0.637], [11.293, 4.076, 8.279], [9.536, 13.746, 9.46], [5.522, 1.09, 7.112], [13.481, 12.889, 9.698], [7.579, 1.775, 6.18], [9.121, 10.142, 4.134], [12.196, 1.874, 11.464], [10.907, 10.51, 7.609], [2.404, 5.749, 2.265], [11.239, 7.205, 5.741], [6.096, 4.992, 0.766], [6.903, 4.554, 8.259], [4.551, 4.765, 8.212], [13.148, 12.295, 5.048], [1.541, 12.687, 5.533], [5.622, 2.649, 11.385], [2.056, 2.281, 6.44], [12.111, 9.208, 10.914], [2.602, 11.375, 2.028], [1.041, 13.547, 13.186], [0.049, 6.624, 8.589], [6.539, 11.365, 1.366], [8.497, 2.838, 2.139], [7.982, 0.056, 4.648], [7.264, 11.922, 7.396], [0.809, 7.905, 13.612], [2.005, 9.341, 10.871], [7.193, 1.274, 0.924], [8.444, 9.92, 10.49], [6.537, 6.77, 11.23], [0.719, 1.158, 2.596], [6.318, 7.581, 3.047], [2.06, 2.061, 10.176], [0.669, 10.177, 7.633], [9.895, 7.068, 9.504], [0.01, 8.259, 3.651], [6.48, 11.092, 11.112], [11.4, 1.995, 4.883], [13.157, 11.164, 1.437], [3.635, 12.491, 8.92]]}}, "structure_relaxed_by_dft": {"cubic_cell_side_angstrom": 13.873, "positions_angstrom": {"Ge": [[4.806, 5.939, 13.064], [4.13, 2.702, 6.327], [11.594, 6.762, 8.368], [0.181, 0.813, 10.863], [12.98, 11.682, 12.788], [5.837, 2.428, 13.658], [5.51, 11.298, 8.897], [10.329, 5.335, 10.65], [0.233, 8.902, 9.986], [2.704, 10.347, 9.072], [12.954, 0.394, 3.474], [13.082, 9.073, 1.741], [7.355, 9.114, 4.488], [12.18, 7.73, 13.086], [11.157, 0.186, 10.716], [3.198, 2.837, 11.969], [2.562, 13.15, 3.024], [2.63, 5.13, 4.581], [6.738, 4.463, 10.364], [8.903, 11.861, 9.061], [6.794, 8.495, 0.852], [2.083, 7.716, 2.893], [5.135, 11.469, 2.601], [9.914, 1.187, 3.227], [9.817, 9.28, 6.395]], "Se": [[3.685, 1.387, 13.814], [2.637, 5.031, 12.594], [5.399, 10.437, 4.722], [8.251, 7.878, 13.124], [11.125, 13.214, 2.35], [4.46, 7.986, 0.278], [4.587, 9.25, 8.146], [11.895, 5.469, 12.437], [1.498, 4.46, 6.653], [10.809, 12.553, 12.529], [4.849, 13.836, 3.024], [3.266, 7.31, 5.072], [7.757, 8.135, 6.644], [8.694, 3.923, 11.581], [4.42, 3.573, 4.179], [10.86, 8.574, 0.983], [11.141, 4.43, 8.599], [9.113, 0.335, 9.597], [5.581, 0.924, 6.89], [12.87, 13.61, 9.119], [7.649, 1.807, 6.223], [9.427, 10.31, 4.302], [12.217, 2.035, 11.786], [10.759, 10.802, 7.999], [1.373, 5.296, 2.661], [11.693, 7.783, 6.251], [6.142, 4.591, 0.645], [6.767, 4.421, 8.033], [4.352, 4.578, 7.85], [13.531, 12.563, 5.039], [1.97, 12.792, 5.32], [5.528, 2.474, 11.181], [1.81, 2.114, 6.486], [12.225, 9.651, 11.375], [2.902, 11.119, 1.804], [1.05, 12.941, 12.22], [13.767, 6.674, 9.383], [6.89, 10.905, 1.121], [9.056, 2.621, 1.482], [8.469, 0.095, 4.757], [7.215, 11.959, 7.415], [0.475, 7.756, 0.125], [2.223, 9.281, 11.164], [7.717, 1.077, 0.305], [8.274, 10.405, 10.839], [5.687, 6.457, 10.914], [1.039, 0.94, 2.234], [7.184, 7.365, 2.939], [1.933, 2.207, 10.065], [0.585, 10.214, 8.048], [9.86, 7.522, 9.857], [13.852, 8.841, 3.873], [6.202, 11.432, 11.151], [11.779, 2.393, 4.108], [13.581, 11.348, 1.146], [3.513, 12.583, 9.085]]}}, "run_times": ["a learned potential's quench at 0.5 K/ps in LAMMPS, 4 melts to a run, 4 runs (400 atoms): 5,438 to 5,579 s each on 4 vCPUs (AMD EPYC).", "a learned potential's quench of 6 small cells in LAMMPS (81 atoms): 203 s on 4 vCPUs (AMD EPYC).", "r²SCAN-D3 relaxation, 6 runs (80 to 81 atoms): 71 to 384 s each on 16 vCPUs (AMD EPYC).", "r²SCAN-D3 single point, 6 runs (80 to 81 atoms): 11 to 34 s each on 16 vCPUs (AMD EPYC, Intel Xeon).", "HSE06 single point, 6 runs (80 to 81 atoms): 32 to 120 s each on 16 vCPUs (AMD EPYC, Intel Xeon)."]}